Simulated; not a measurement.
{"material": "P4/mbm YB₄(100) on P-62m CaAgAs(0001)", "family": "metals on semiconductors and insulators", "design": {"substrate": "CaAgAs", "film": "YB4", "fit": 1}, "method": "One abrupt interface between two stoichiometric slabs in vacuum, at 0 K, with the film strained to the substrate. Indices are on the axes of each space group's standard setting. Each crystal was relaxed beforehand in r²SCAN+rVV10 in VASP. The learned potential PET-MAD ranked its faces and endings, and with D3 chose the arrangement, and but for magnetic metals and some other magnets set the film's thinning and inner displacements and each slab's far face, which DFT holds as they are. r²SCAN+rVV10 in our DFT code (PAW, 480 eV, dipole correction) relaxed up to 6 Å on each side of the interface, and the same atoms of each slab alone, for up to three pairs of endings. The values are those of the pair with the highest work of separation less the cost of its two cuts, which is the potential's less what the bare slabs gain in DFT. Band edges are those of the unstrained bulk crystals in HSE06, plus any spin–orbit shift, lined up by the atoms' potentials in each slab's middle, and followed to the interface along any field there. The spin–orbit shifts of CaAgAs are HSE06's own, on that build. They're how far the whole zone's edges move, against the mean potential, when the coupling is turned on.", "check_against_measurements": {"summary": "The barriers were compared with published measurements on 249 pairs, whatever face was measured and with a pair's two barriers related by its measured gap, and were 0.45 eV off for electrons and 0.53 for holes (root mean square), with the largest misses on wide gaps. Their differences between two substrates under one metal beat predicting none, though for electrons only narrowly without the gaps of over 5 eV, but those between two metals on one substrate didn't: they were 0.44 eV off against 0.38, though 70% of those measured at 0.2 eV or more had the right sign. The works were compared with those of 62 pairs, mostly from liquid drops on ceramics or glass and then raised by 28% (the median by which the solid metals' calculated surface energies exceed their liquids' measured surface tensions), and were 0.76 J/m² too high on average, most of all on nitrides, SiC and diamond, and their differences were worse than predicting none (1.04 against 0.54 J/m²). The dipole is unchecked. Where two metals' barriers were calculated to differ by 0.65 eV or more, the measured difference was typically a third of that, so a ranking of metals is the calculation's, and may not hold in real contacts. The 25 electron barriers that were calculated at 0.6 eV or less, with 1.5 eV or more for holes, were 0.5 eV too low on average. About a fifth of the library was added after this comparison: most of its magnets, ordered alloys and semimetals, every crystal of over 24 atoms, and those with Pr, Nd or a noble gas. Eleven electron barriers with those metals, seven of them Cr's, were then 0.77 eV off, or 0.43 without Cr on BN, which was 2.2 eV too low. Three more were stopped unfinished.", "properties": {"electron barrier": {"bar": "missed, with an error in a change of substrate of 0.63 eV, against a bar of 0.40 and 1.31 for predicting no change", "least_change_taken_as_resolved": "0.65 eV"}, "hole barrier": {"bar": "missed, with an error in a change of substrate of 0.80 eV, against a bar of 0.40 and 1.71 for predicting no change", "least_change_taken_as_resolved": "0.8 eV"}}, "failed": {"a barrier's change between two metals on one substrate": "an error of 0.44 eV, against a bar of 0.40 and 0.38 for predicting no change", "work of separation": "an error in a change of 1.04 J/m², against a bar of 0.45 and 0.54 for predicting no change"}}, "known_limit": "Against measurements of liquid metals on crystals with a gap, this method's works of separation did worse than predicting no change. They are those of ideal, clean faces, and can be many times the measured ones, above all on diamond, SiC and nitrides.", "warnings": ["Nothing tests how far the two crystals would react in time, or whether this interface could be grown. Other faces, endings or oxygen contents can give very different values."], "caution": "Some of these results are doubtful; see the notes after them.", "substrate": {"formula": "CaAgAs", "space_group": "P-62m", "lattice_lengths_A": [7.18, 7.18, 4.264], "face": "(0001)", "cells_in_the_ending": 2, "outer_planes_before_relaxing": "Ca₃As, Ag₆As₄ at 2.1 Å", "on_the_relaxed_bare_face": "each element's outermost atom lies at a depth of 0.0 Å for As, 0.4 Å for Ca and 2.2 Å for Ag", "hse06_gap_eV": 0.06, "r2scan_rvv10_gap_without_spin_orbit_coupling_eV": 0.1, "spin_orbit_coupling_included": true, "bare_ionisation_energy_eV": 2.36, "bare_electron_affinity_eV": 2.3}, "film": {"formula": "YB4", "space_group": "P4/mbm", "lattice_lengths_A": [7.096, 7.096, 4.013], "face": "(100)", "cells_in_the_ending": 1, "outer_planes_before_relaxing": "YB, B at 0.7 Å, B₃ at 1.2 Å, B at 1.6 Å", "on_the_relaxed_bare_face": "each element's outermost atom lies at a depth of 0.0 Å for B and 0.0 Å for Y", "note": "The lattice lengths are the unstrained crystal's, and the bare levels the strained film's.", "bare_work_function_eV": 3.74}, "fit": "3 cells of YB₄(100) on 2 of CaAgAs(0001), with [010] along [2-1-10], in 89.3 Å² and 228 atoms; the film is strained by +3.3% and +1.2% in the plane and −0.8% along its normal", "values": {"electron_barrier_eV": -0.21, "hole_barrier_eV": 0.27, "work_of_separation_J_per_m2": 1.7, "shortest_distance_across_A": 2.1, "interface_dipole_eV": 1.64}, "standard_errors": {"electron_barrier_eV": 0.21, "hole_barrier_eV": 0.21, "interface_dipole_eV": 0.21}, "definitions": {"electron_barrier_eV": "The substrate's conduction edge less the Fermi level.", "hole_barrier_eV": "The Fermi level less the substrate's valence edge.", "work_of_separation_J_per_m2": "The energy to part the interface into two relaxed slabs, with the film still strained.", "shortest_distance_across_A": "The shortest distance between an atom of the substrate and one of the film.", "interface_dipole_eV": "How far joining raises the film's levels against the substrate's, from where a common vacuum level puts them.", "standard_errors": "Rough allowances for tied endings, a field in a slab, charge in r²SCAN's bands or a semimetal's gap on the k-mesh. They aren't statistical, and leave out the method's own error."}, "search": ["the learned potential PET-MAD, with D3's dispersion, relaxed 32 placings, and has a work of separation of 1.86 J/m² for this one", "CaAgAs(0001) is made neutral by a partly filled outer plane, and ends, before relaxing and in 2 cells of its face, in Ca₃As, Ag₆As₄ at 2.1 Å", "YB₄ ends, before relaxing and in one cell of its face, in YB, B at 0.7 Å, B₃ at 1.2 Å, B at 1.6 Å"], "other_endings": [], "bonding": "shortest distance across 2.10 Å (B–As, the film's atom first); contacts within 1.17 times their covalent radii and 0.7 Å of both atoms' shortest: B–As 3.4 per nm² at 2.10–2.29 Å, B–Ag 2.2 per nm² at 2.22–2.23 Å, B–Ca 14.6 per nm² at 2.59–2.91 Å, Y–Ag 3.4 per nm² at 3.04–3.15 Å", "structure": {"cell_A": [[-3.59, 6.218, 0.0], [-10.771, -6.218, 0.0], [0.0, 0.0, 53.76]], "symbols": "Ca Ca As Ca Ag Ag Ag As As Ag Ag Ag As As Ca Ca Ca As Ca Ca Ca As Ag Ag Ag As As Ag Ag Ag As As Ca Ca Ca As Ca Ca Ca As Ag Ag Ag As As Ag Ag Ag As As Ca Ca Ca As Ca Ca Ca As Ag Ag Ag As As Ag Ag Ag As As Ca Ca Ca As Ca Ca Ca As Ag Ag Ag As As Ag Ag Ag As As Ca Ca Ca As Ca Ca Ca As Ag Ag Ag As As Ag Ag Ag As As Ca Ca Ca As Y B B B B B B B B Y Y B B B B B B B B Y Y B B B B B B B B Y Y B B B B B B B B Y Y B B B B B B B B Y Y B B B B B B B B Y Y B B B B B B B B Y Y B B B B B B B B Y Y B B B B B B B B Y Y B B B B B B B B Y Y B B B B B B B B Y Y B B B B B B B B Y", "substrate_atoms": 108, "positions_from_the_learned_potential_A": [[-1.37, 2.37, 7.44], [-5.15, 3.79, 7.43], [-14.3, -0.1, 7.02], [-11.47, 0.14, 7.43], [-13.47, -1.53, 9.29], [-1.81, -0.02, 9.35], [-6.3, 1.6, 9.49], [-3.62, -2.08, 9.31], [-3.62, 2.05, 9.22], [-6.24, -1.63, 9.4], [-9.01, 0.04, 9.5], [-9.85, -4.67, 9.34], [-10.74, -2.06, 9.22], [-7.16, -4.12, 9.3], [-1.51, 2.6, 11.42], [-4.17, -0.02, 11.41], [-5.08, 3.67, 11.45], [-0.01, 0.02, 11.45], [-8.67, 2.57, 11.44], [-11.42, 0.01, 11.45], [-8.68, -2.61, 11.4], [-7.16, -0.04, 11.37], [-13.46, -1.55, 13.55], [-1.79, 0.0, 13.55], [-6.28, 1.55, 13.55], [-7.18, 4.15, 13.55], [-3.59, 2.07, 13.55], [-6.28, -1.55, 13.55], [-8.97, 0.0, 13.55], [-9.87, -4.67, 13.55], [-10.77, -2.07, 13.55], [-7.18, -4.15, 13.55], [-1.49, 2.57, 15.68], [-4.21, 0.0, 15.68], [-5.08, 3.65, 15.68], [0.0, 0.0, 15.68], [-8.67, 2.57, 15.68], [-11.39, 0.0, 15.68], [-8.67, -2.57, 15.68], [-7.18, 0.0, 15.68], [-13.46, -1.55, 17.81], [-1.79, 0.0, 17.81], [-6.28, 1.55, 17.81], [-7.18, 4.15, 17.81], [-3.59, 2.07, 17.81], [-6.28, -1.55, 17.81], [-8.97, 0.0, 17.81], [-9.87, -4.67, 17.81], [-10.77, -2.07, 17.81], [-7.18, -4.15, 17.81], [-1.49, 2.57, 19.94], [-4.21, 0.0, 19.94], [-5.08, 3.65, 19.94], [0.0, 0.0, 19.94], [-8.67, 2.57, 19.94], [-11.39, 0.0, 19.94], [-8.67, -2.57, 19.94], [-7.18, 0.0, 19.94], [-13.46, -1.55, 22.07], [-1.79, 0.0, 22.07], [-6.28, 1.55, 22.07], [-7.18, 4.15, 22.07], [-3.59, 2.07, 22.07], [-6.28, -1.55, 22.07], [-8.97, 0.0, 22.07], [-9.87, -4.67, 22.07], [-10.77, -2.07, 22.07], [-7.18, -4.15, 22.07], [-1.49, 2.57, 24.21], [-4.21, 0.0, 24.21], [-5.08, 3.65, 24.21], [0.0, 0.0, 24.21], [-8.67, 2.57, 24.21], [-11.39, 0.0, 24.21], [-8.67, -2.57, 24.21], [-7.18, 0.0, 24.21], [-13.46, -1.55, 26.34], [-1.79, 0.0, 26.34], [-6.28, 1.55, 26.34], [-7.18, 4.15, 26.34], [-3.59, 2.07, 26.34], [-6.28, -1.55, 26.34], [-8.97, 0.0, 26.34], [-9.87, -4.67, 26.34], [-10.77, -2.07, 26.34], [-7.18, -4.15, 26.34], [-12.16, -3.81, 28.54], [-4.26, -0.03, 28.36], [-5.06, 3.72, 28.36], [-14.29, -0.1, 28.88], [-8.68, 2.59, 28.26], [-11.45, 0.03, 28.37], [-8.62, -2.55, 28.37], [-7.25, 0.11, 28.57], [-13.21, -1.86, 30.73], [-1.32, -0.68, 31.55], [-5.56, 1.77, 30.72], [-3.45, -1.94, 30.31], [-3.38, 2.08, 32.15], [-6.28, -1.55, 30.37], [-9.49, -0.49, 30.71], [-9.52, -5.36, 31.56], [-10.84, -2.25, 32.14], [-7.34, -4.19, 30.31], [-4.32, -0.65, 32.75], [-8.43, 2.21, 31.33], [-8.0, -2.78, 32.76], [-7.16, 0.01, 32.4], [-11.58, -4.77, 46.69], [-3.48, 1.93, 46.74], [-5.14, 4.81, 45.91], [-4.3, 3.36, 45.9], [-2.63, 2.91, 45.57], [-4.75, 1.68, 45.57], [-3.06, 1.2, 45.18], [-2.21, -0.27, 44.92], [-3.82, 2.52, 44.28], [-13.79, -0.95, 44.29], [-12.04, -3.97, 43.26], [-2.03, -0.57, 43.22], [-4.02, 2.87, 42.61], [-4.87, 4.34, 42.26], [-2.98, -1.41, 42.01], [-0.84, -0.18, 42.01], [-2.53, 0.3, 41.73], [-3.38, 1.78, 41.4], [-5.37, 5.19, 40.76], [-13.32, -1.74, 40.73], [-11.53, -4.85, 39.75], [-3.57, 2.08, 39.72], [-5.17, 4.89, 39.08], [-4.33, 3.4, 38.74], [-2.63, 2.93, 38.47], [-4.77, 1.7, 38.47], [-3.08, 1.23, 38.22], [-2.23, -0.24, 37.89], [-3.83, 2.54, 37.23], [-13.84, -0.85, 37.21], [-12.04, -3.98, 36.17], [-2.05, -0.55, 36.21], [-4.0, 2.87, 35.53], [-4.86, 4.37, 35.23], [-2.96, -1.4, 34.95], [-0.86, -0.14, 34.98], [-2.53, 0.3, 34.68], [-3.41, 1.75, 34.35], [-1.73, -0.97, 33.73], [-13.37, -1.67, 33.71], [-4.4, -0.62, 46.69], [-7.07, -0.14, 46.74], [-8.73, 2.73, 45.91], [-7.89, 1.28, 45.9], [-6.22, 0.84, 45.57], [-8.35, -0.39, 45.57], [-6.65, -0.87, 45.18], [-5.8, -2.34, 44.92], [-7.41, 0.45, 44.28], [-6.61, 3.2, 44.29], [-4.86, 0.18, 43.26], [-5.62, -2.64, 43.22], [-7.61, 0.8, 42.61], [-8.46, 2.27, 42.26], [-6.57, -3.48, 42.01], [-4.43, -2.25, 42.01], [-6.12, -1.77, 41.73], [-6.97, -0.29, 41.4], [-8.96, 3.11, 40.76], [-6.14, 2.4, 40.73], [-4.35, -0.71, 39.75], [-7.16, 0.01, 39.72], [-8.76, 2.81, 39.08], [-7.92, 1.33, 38.75], [-6.22, 0.86, 38.48], [-8.36, -0.38, 38.48], [-6.66, -0.85, 38.23], [-5.81, -2.32, 37.89], [-7.42, 0.46, 37.25], [-6.65, 3.29, 37.22], [-4.84, 0.14, 36.23], [-5.62, -2.66, 36.23], [-7.6, 0.76, 35.57], [-8.45, 2.24, 35.25], [-6.56, -3.5, 34.97], [-4.42, -2.27, 34.97], [-6.1, -1.82, 34.72], [-6.95, -0.35, 34.44], [-8.93, 3.08, 33.74], [-6.06, 2.48, 33.75], [-7.99, -2.7, 46.69], [-10.66, -2.21, 46.74], [-12.32, 0.66, 45.91], [-11.48, -0.79, 45.9], [-9.81, -1.23, 45.57], [-11.94, -2.46, 45.57], [-10.24, -2.94, 45.18], [-9.39, -4.42, 44.92], [-11.0, -1.63, 44.28], [-10.2, 1.13, 44.29], [-8.45, -1.89, 43.26], [-9.21, -4.72, 43.22], [-11.2, -1.27, 42.61], [-12.05, 0.19, 42.26], [-10.16, -5.56, 42.01], [-8.02, -4.32, 42.01], [-9.71, -3.85, 41.73], [-10.56, -2.37, 41.4], [-12.55, 1.04, 40.76], [-9.73, 0.33, 40.73], [-7.94, -2.78, 39.75], [-10.75, -2.07, 39.72], [-12.35, 0.74, 39.08], [-11.51, -0.74, 38.74], [-9.82, -1.21, 38.47], [-11.95, -2.45, 38.47], [-10.26, -2.92, 38.22], [-9.4, -4.38, 37.89], [-11.02, -1.6, 37.23], [-10.24, 1.21, 37.22], [-8.43, -1.94, 36.23], [-9.23, -4.69, 36.21], [-11.22, -1.29, 35.52], [-12.09, 0.2, 35.23], [-10.18, -5.52, 34.98], [-8.04, -4.33, 34.95], [-9.73, -3.85, 34.68], [-10.54, -2.37, 34.35], [-9.03, -5.18, 33.73], [-9.85, 0.29, 33.75]], "relaxed_positions_A": [[-1.37, 2.37, 7.44], [-5.15, 3.79, 7.43], [-14.3, -0.1, 7.02], [-11.47, 0.14, 7.43], [-13.47, -1.53, 9.29], [-1.81, -0.02, 9.35], [-6.3, 1.6, 9.49], [-3.62, -2.08, 9.31], [-3.62, 2.05, 9.22], [-6.24, -1.63, 9.4], [-9.01, 0.04, 9.5], [-9.85, -4.67, 9.34], [-10.74, -2.06, 9.22], [-7.16, -4.12, 9.3], [-1.51, 2.6, 11.42], [-4.17, -0.02, 11.41], [-5.08, 3.67, 11.45], [-0.01, 0.02, 11.45], [-8.67, 2.57, 11.44], [-11.42, 0.01, 11.45], [-8.68, -2.61, 11.4], [-7.16, -0.04, 11.37], [-13.46, -1.55, 13.55], [-1.79, 0.0, 13.55], [-6.28, 1.55, 13.55], [-7.18, 4.15, 13.55], [-3.59, 2.07, 13.55], [-6.28, -1.55, 13.55], [-8.97, 0.0, 13.55], [-9.87, -4.67, 13.55], [-10.77, -2.07, 13.55], [-7.18, -4.15, 13.55], [-1.49, 2.57, 15.68], [-4.21, 0.0, 15.68], [-5.08, 3.65, 15.68], [0.0, 0.0, 15.68], [-8.67, 2.57, 15.68], [-11.39, 0.0, 15.68], [-8.67, -2.57, 15.68], [-7.18, 0.0, 15.68], [-13.46, -1.55, 17.81], [-1.79, 0.0, 17.81], [-6.28, 1.55, 17.81], [-7.18, 4.15, 17.81], [-3.59, 2.07, 17.81], [-6.28, -1.55, 17.81], [-8.97, 0.0, 17.81], [-9.87, -4.67, 17.81], [-10.77, -2.07, 17.81], [-7.18, -4.15, 17.81], [-1.49, 2.57, 19.94], [-4.21, 0.0, 19.94], [-5.08, 3.65, 19.94], [0.0, 0.0, 19.94], [-8.67, 2.57, 19.94], [-11.39, 0.0, 19.94], [-8.67, -2.57, 19.94], [-7.18, 0.0, 19.94], [-13.46, -1.55, 22.07], [-1.79, 0.0, 22.07], [-6.28, 1.55, 22.07], [-7.18, 4.15, 22.07], [-3.59, 2.07, 22.07], [-6.28, -1.55, 22.07], [-8.97, 0.0, 22.07], [-9.87, -4.67, 22.07], [-10.77, -2.07, 22.07], [-7.18, -4.15, 22.07], [-1.49, 2.57, 24.21], [-4.21, 0.0, 24.21], [-5.08, 3.65, 24.21], [0.0, 0.0, 24.21], [-8.67, 2.57, 24.21], [-11.39, 0.0, 24.21], [-8.67, -2.57, 24.21], [-7.18, 0.0, 24.21], [-13.46, -1.55, 26.34], [-1.79, 0.0, 26.34], [-6.28, 1.55, 26.34], [-7.18, 4.15, 26.34], [-3.59, 2.07, 26.34], [-6.28, -1.55, 26.34], [-8.97, 0.0, 26.34], [-9.87, -4.67, 26.34], [-10.77, -2.07, 26.34], [-7.18, -4.15, 26.34], [-12.18, -3.78, 28.63], [-4.25, -0.02, 28.4], [-5.04, 3.73, 28.4], [-14.31, -0.07, 28.7], [-8.67, 2.58, 28.29], [-11.46, 0.02, 28.4], [-8.63, -2.57, 28.41], [-7.24, 0.08, 28.49], [-13.27, -1.79, 30.68], [-1.37, -0.72, 31.59], [-5.51, 1.79, 30.78], [-3.45, -1.96, 30.3], [-3.29, 2.06, 32.15], [-6.29, -1.53, 30.36], [-9.51, -0.53, 30.77], [-9.48, -5.33, 31.6], [-10.86, -2.33, 32.13], [-7.32, -4.2, 30.31], [-4.31, -0.65, 32.76], [-8.43, 2.22, 31.37], [-8.01, -2.78, 32.77], [-7.16, 0.01, 32.4], [-11.58, -4.78, 46.73], [-3.48, 1.92, 46.78], [-5.14, 4.8, 45.95], [-4.3, 3.35, 45.94], [-2.63, 2.9, 45.62], [-4.75, 1.67, 45.61], [-3.06, 1.19, 45.22], [-2.21, -0.28, 44.96], [-3.82, 2.51, 44.33], [-13.79, -0.96, 44.33], [-12.04, -3.97, 43.3], [-2.03, -0.58, 43.27], [-4.02, 2.86, 42.65], [-4.87, 4.33, 42.3], [-2.98, -1.42, 42.05], [-0.84, -0.19, 42.05], [-2.53, 0.29, 41.78], [-3.37, 1.77, 41.44], [-5.37, 5.18, 40.8], [-13.32, -1.75, 40.77], [-11.53, -4.86, 39.79], [-3.57, 2.07, 39.76], [-5.17, 4.88, 39.13], [-4.32, 3.4, 38.78], [-2.63, 2.92, 38.51], [-4.76, 1.69, 38.51], [-3.07, 1.22, 38.25], [-2.23, -0.26, 37.92], [-3.83, 2.54, 37.26], [-13.82, -0.88, 37.24], [-12.03, -3.98, 36.19], [-2.05, -0.56, 36.24], [-4.01, 2.88, 35.57], [-4.86, 4.37, 35.27], [-2.97, -1.4, 34.97], [-0.86, -0.14, 34.99], [-2.53, 0.3, 34.71], [-3.42, 1.74, 34.39], [-1.73, -0.99, 33.77], [-13.36, -1.69, 33.72], [-4.4, -0.63, 46.73], [-7.07, -0.15, 46.78], [-8.73, 2.72, 45.95], [-7.89, 1.27, 45.94], [-6.22, 0.83, 45.62], [-8.34, -0.4, 45.61], [-6.65, -0.88, 45.22], [-5.8, -2.35, 44.96], [-7.41, 0.44, 44.33], [-6.61, 3.19, 44.33], [-4.86, 0.17, 43.3], [-5.62, -2.65, 43.27], [-7.61, 0.79, 42.65], [-8.46, 2.26, 42.3], [-6.57, -3.49, 42.05], [-4.43, -2.26, 42.05], [-6.12, -1.78, 41.78], [-6.96, -0.3, 41.44], [-8.96, 3.1, 40.8], [-6.14, 2.4, 40.77], [-4.35, -0.71, 39.79], [-7.16, -0.0, 39.76], [-8.76, 2.8, 39.13], [-7.92, 1.32, 38.79], [-6.23, 0.85, 38.52], [-8.36, -0.38, 38.52], [-6.66, -0.86, 38.26], [-5.81, -2.33, 37.92], [-7.43, 0.47, 37.28], [-6.64, 3.26, 37.26], [-4.84, 0.12, 36.27], [-5.62, -2.65, 36.26], [-7.6, 0.78, 35.6], [-8.45, 2.25, 35.28], [-6.55, -3.5, 34.99], [-4.43, -2.27, 34.99], [-6.11, -1.81, 34.74], [-6.96, -0.34, 34.45], [-8.93, 3.07, 33.76], [-6.05, 2.47, 33.8], [-7.99, -2.71, 46.73], [-10.66, -2.22, 46.78], [-12.32, 0.65, 45.95], [-11.48, -0.8, 45.94], [-9.81, -1.24, 45.62], [-11.93, -2.47, 45.61], [-10.24, -2.95, 45.22], [-9.39, -4.43, 44.96], [-11.0, -1.64, 44.33], [-10.2, 1.12, 44.33], [-8.45, -1.9, 43.3], [-9.21, -4.73, 43.27], [-11.2, -1.28, 42.65], [-12.05, 0.18, 42.3], [-10.16, -5.56, 42.05], [-8.02, -4.33, 42.05], [-9.71, -3.86, 41.78], [-10.55, -2.38, 41.44], [-12.55, 1.03, 40.8], [-9.73, 0.32, 40.77], [-7.94, -2.79, 39.79], [-10.75, -2.08, 39.76], [-12.35, 0.73, 39.13], [-11.51, -0.75, 38.78], [-9.82, -1.23, 38.51], [-11.94, -2.46, 38.51], [-10.25, -2.93, 38.25], [-9.39, -4.39, 37.92], [-11.02, -1.61, 37.26], [-10.23, 1.18, 37.26], [-8.41, -1.94, 36.27], [-9.22, -4.7, 36.24], [-11.22, -1.28, 35.56], [-12.09, 0.2, 35.27], [-10.18, -5.52, 34.99], [-8.04, -4.32, 34.97], [-9.73, -3.85, 34.71], [-10.53, -2.36, 34.39], [-9.01, -5.19, 33.77], [-9.84, 0.28, 33.8]], "largest_force_eV_per_A": 0.032}, "notes_on_the_results": {"warnings": ["CaAgAs's bare levels, and so the dipole, are those of its partly filled plane, and may be far from a real surface's. So may the line-up, where the crystals hardly bond.", "The Fermi level has reached r²SCAN's own conduction band, whose carriers hold it back, so the barriers are less sure. The edges are read just behind the relaxed atoms.", "A negative barrier's size isn't reliable, since the edges were corrected after the charge had settled, and the k-mesh misses the band's extremum. It means that there is little or no barrier, and that the other is about the gap.", "The joined cell has rearranged, moving an atom of As in CaAgAs by 1.6 Å, and another search could end elsewhere.", "The comparison with measurements had no search of the whole zone, and took every spin–orbit shift from r²SCAN, so it doesn't test how the edges of CaAgAs are found here."]}, "run_times": ["structure search with the learned potential PET-MAD and D3 (228 atoms): 735 s on 16 vCPUs (AMD EPYC).", "r²SCAN+rVV10 potentials and edges of a bulk crystal in our DFT code (9 atoms): 6 s on 16 vCPUs (AMD EPYC).", "HSE06 band edges of a bulk crystal in our DFT code (9 atoms): 12 s on 16 vCPUs (AMD EPYC).", "r²SCAN+rVV10 relaxation of a slab in our DFT code, 3 runs (108 to 228 atoms): 100 to 1,152 s each on 16 vCPUs (Intel Xeon).", "r²SCAN+rVV10 single point of a slab in our DFT code (228 atoms): 648 s on 60 vCPUs (Intel Xeon).", "r²SCAN+rVV10 single point of a slab in our DFT code, 2 runs (108 to 120 atoms): 138 to 453 s each on 16 vCPUs (Intel Xeon).", "HSE06 band edges of CaAgAs, at listed points and over the zone, in our DFT code (9 atoms): 65 s on 16 vCPUs (Intel Xeon).", "HSE06 band edges of CaAgAs over the zone, without and with spin–orbit coupling, each started from r²SCAN, in our DFT code (9 atoms): 1,268 s on 16 vCPUs (Intel Xeon)."]}